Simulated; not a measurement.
{"formula": "Ba3Y2WO9", "space_group": "P-3m1", "property": "infrared spectrum", "method": {"name": "r²SCAN, from the harmonic vibrations at Γ and the Born charges", "program": "dft", "known_error": "In our tests of r²SCAN on 200 measured infrared and Raman lines of 41 crystals, half of the frequencies were within 1.6% and nine in ten within 7%, soft ones worst, but no intensity was compared with a measurement."}, "notes": ["By symmetry, the optical modes are 4A1g + 5Eg, seen in Raman spectra alone; 7A2u + 9Eu, seen in infrared spectra alone; and 2A1u + A2g, seen in neither.", "Only a few kinds of bond are examined in naming a mode's motion, so it may also stretch others.", "The lines are at their harmonic, transverse frequencies, and a negative one is imaginary. Stability away from Γ wasn't calculated. Intensities are areas, averaged over directions and for a mole of the formula as it's written. A relative one has the largest as 100, and is null where symmetry forbids the line. Brackets give the direction of the field that is absorbed. Only the main shares of the kinetic energy are given.", "The values leave out spin–orbit coupling.", "The remaining notes are on the crystal's structure and ground state.", "The gap in r²SCAN is typically 20 to 30% too narrow, by our tests."], "caution": "Some of these results are doubtful; see the notes after them.", "structure": {"cell": {"a": 6.041, "c": 7.373}, "sites": [["Ba", "1a", 0, 0, 0], ["Ba", "2d", "1/3", "2/3", 0.3137], ["Y", "2d", "1/3", "2/3", 0.8285], ["W", "1b", 0, 0, 0.5], ["O", "3e", 0.5, 0, 0], ["O", "6i", 0.1511, 0.8489, 0.6496]], "relaxed_in": "r²SCAN", "starting_structure": "a guess, made by putting other elements into another crystal's structure, and relaxing or resizing it with learned potentials"}, "values": {"infrared_active_lines": 16, "strongest_line_cm-1": null, "as_calculated_for_the_unstable_structure": {"strongest_line_cm-1": 549, "its_intensity_km_per_mol": 3840, "total_intensity_km_per_mol": 17335, "highest_polar_longitudinal_frequency_cm-1": 764, "lines": [{"frequency_cm-1": -88, "symmetry": "A1u", "relative_intensity": null, "raman_active": false, "kinetic_energy": "O 100%"}, {"frequency_cm-1": 3, "symmetry": "Eu (⊥ c)", "relative_intensity": 46, "raman_active": false, "kinetic_energy": "O 76%, Ba 22%"}, {"frequency_cm-1": 42, "symmetry": "A2g", "relative_intensity": null, "raman_active": false, "kinetic_energy": "O 100%"}, {"frequency_cm-1": 54, "symmetry": "Eg", "relative_intensity": null, "raman_active": true, "kinetic_energy": "O 98%"}, {"frequency_cm-1": 75, "symmetry": "A2u (∥ c)", "relative_intensity": 9, "raman_active": false, "kinetic_energy": "Ba 86%"}, {"frequency_cm-1": 76, "symmetry": "Eu (⊥ c)", "relative_intensity": 6, "raman_active": false, "kinetic_energy": "Ba 90%"}, {"frequency_cm-1": 77, "symmetry": "Eg", "relative_intensity": null, "raman_active": true, "kinetic_energy": "Ba 97%"}, {"frequency_cm-1": 81, "symmetry": "A2u (∥ c)", "relative_intensity": 16, "raman_active": false, "kinetic_energy": "Ba 59%, O 23%, W 17%"}, {"frequency_cm-1": 81, "symmetry": "A1g", "relative_intensity": null, "raman_active": true, "kinetic_energy": "Ba 93%"}, {"frequency_cm-1": 84, "symmetry": "Eu (⊥ c)", "relative_intensity": 13, "raman_active": false, "kinetic_energy": "O 40%, Ba 32%, W 27%"}, {"frequency_cm-1": 168, "symmetry": "Eu (⊥ c)", "relative_intensity": 1, "raman_active": false, "kinetic_energy": "O 93%"}, {"frequency_cm-1": 187, "symmetry": "A1u", "relative_intensity": null, "raman_active": false, "kinetic_energy": "O 100%"}, {"frequency_cm-1": 189, "symmetry": "Eu (⊥ c)", "relative_intensity": 59, "raman_active": false, "kinetic_energy": "Y 63%, O 31%"}, {"frequency_cm-1": 195, "symmetry": "A2u (∥ c)", "relative_intensity": 12, "raman_active": false, "kinetic_energy": "Y 69%, O 16%"}, {"frequency_cm-1": 229, "symmetry": "A2u (∥ c)", "relative_intensity": 49, "raman_active": false, "kinetic_energy": "O 56%, W 40%"}, {"frequency_cm-1": 243, "symmetry": "Eg", "relative_intensity": null, "raman_active": true, "kinetic_energy": "Y 95%"}, {"frequency_cm-1": 251, "symmetry": "Eu (⊥ c)", "relative_intensity": 42, "raman_active": false, "kinetic_energy": "O 67%, W 32%"}, {"frequency_cm-1": 261, "symmetry": "A1g", "relative_intensity": null, "raman_active": true, "kinetic_energy": "Y 91%"}, {"frequency_cm-1": 309, "symmetry": "Eu (⊥ c)", "relative_intensity": 9, "raman_active": false, "kinetic_energy": "O 75%, W 17%"}, {"frequency_cm-1": 370, "symmetry": "A2u (∥ c)", "relative_intensity": 0, "raman_active": false, "kinetic_energy": "O 87%"}, {"frequency_cm-1": 395, "symmetry": "Eg", "relative_intensity": null, "raman_active": true, "kinetic_energy": "O 99%"}, {"frequency_cm-1": 411, "symmetry": "A1g", "relative_intensity": null, "raman_active": true, "kinetic_energy": "O 98%"}, {"frequency_cm-1": 549, "symmetry": "Eu (⊥ c)", "relative_intensity": 100, "raman_active": false, "kinetic_energy": "O 97%"}, {"frequency_cm-1": 558, "symmetry": "A2u (∥ c)", "relative_intensity": 63, "raman_active": false, "kinetic_energy": "O 97%", "motion": "stretches W–O"}, {"frequency_cm-1": 573, "symmetry": "Eu (⊥ c)", "relative_intensity": 26, "raman_active": false, "kinetic_energy": "O 97%", "motion": "stretches W–O"}, {"frequency_cm-1": 589, "symmetry": "Eg", "relative_intensity": null, "raman_active": true, "kinetic_energy": "O 100%", "motion": "stretches W–O"}, {"frequency_cm-1": 763, "symmetry": "A2u (∥ c)", "relative_intensity": 0, "raman_active": false, "kinetic_energy": "O 96%"}, {"frequency_cm-1": 835, "symmetry": "A1g", "relative_intensity": null, "raman_active": true, "kinetic_energy": "O 100%", "motion": "stretches W–O"}]}}, "ground_state": {"method": "r²SCAN", "program": "dft", "energy_above_hull_meV_per_atom": 0, "magnetic_order": "none"}, "notes_on_the_results": {"notes": ["No line or strength counts as a value, since the structure is unstable.", "The Born charges, as means over directions and each element's atoms, are 2.73 for Ba, 4.42 for Y, 7.54 for W and −2.73 for O. A line's dipole needn't follow from the mean Born charges, since their principal values run from −4.70 to −1.74 for O.", "An imaginary frequency means that in r²SCAN the crystal would distort along that vibration. Moving the atoms along the vibration at 88i cm⁻¹ would lower the space group to P321.", "The polar mode at 3 cm⁻¹ is so soft that a small error in the forces would move it far."]}, "run_times": {"this_property": ["r²SCAN DFPT Γ-point phonons, permittivity and Born charges with their ground state (15 atoms, 36 k-points, further k-points of its own for the field's response): 32 s on 16 vCPUs (Intel Xeon)."]}}